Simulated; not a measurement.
{"material": "R-3m SrSn₂As₂(0001) on I-42m Zr₃GeO₈(001)", "family": "metals on semiconductors and insulators", "design": {"substrate": "Zr3GeO8", "film": "SrSn2As2", "fit": 1}, "method": "One abrupt interface between two stoichiometric slabs in vacuum, at 0 K, with the film strained to the substrate. Indices are on the axes of each space group's standard setting. Each crystal was relaxed beforehand in r²SCAN+rVV10 in VASP. The learned potential PET-MAD ranked its faces and endings, and with D3 chose the arrangement, and but for magnetic metals and some other magnets set the film's thinning and inner displacements and each slab's far face, which DFT holds as they are. r²SCAN+rVV10 in our DFT code (PAW, 480 eV, dipole correction) relaxed up to 6 Å on each side of the interface, and the same atoms of each slab alone, for up to three pairs of endings. The values are those of the pair with the highest work of separation less the cost of its two cuts, which is the potential's less what the bare slabs gain in DFT. Band edges are those of the unstrained bulk crystals in HSE06, plus any spin–orbit shift from r²SCAN in VASP, lined up by the atoms' potentials in each slab's middle, and followed to the interface along any field there.", "check_against_measurements": {"summary": "The barriers were compared with published measurements on 249 pairs, whatever face was measured and with a pair's two barriers related by its measured gap, and were 0.45 eV off for electrons and 0.53 for holes (root mean square), with the largest misses on wide gaps. Their differences between two substrates under one metal beat predicting none, though for electrons only narrowly without the gaps of over 5 eV, but those between two metals on one substrate didn't: they were 0.44 eV off against 0.38, though 70% of those measured at 0.2 eV or more had the right sign. The works were compared with those of 62 pairs, mostly from liquid drops on ceramics or glass and then raised by 28% (the median by which the solid metals' calculated surface energies exceed their liquids' measured surface tensions), and were 0.76 J/m² too high on average, most of all on nitrides, SiC and diamond, and their differences were worse than predicting none (1.04 against 0.54 J/m²). The dipole is unchecked. Where two metals' barriers were calculated to differ by 0.65 eV or more, the measured difference was typically a third of that, so a ranking of metals is the calculation's, and may not hold in real contacts. The 25 electron barriers that were calculated at 0.6 eV or less, with 1.5 eV or more for holes, were 0.5 eV too low on average. About a fifth of the library was added after this comparison: most of its magnets, ordered alloys and semimetals, every crystal of over 24 atoms, and those with Pr, Nd or a noble gas. Eleven electron barriers with those metals, seven of them Cr's, were then 0.77 eV off, or 0.43 without Cr on BN, which was 2.2 eV too low. Three more were stopped unfinished.", "properties": {"electron barrier": {"bar": "missed, with an error in a change of substrate of 0.63 eV, against a bar of 0.40 and 1.31 for predicting no change", "least_change_taken_as_resolved": "0.65 eV"}, "hole barrier": {"bar": "missed, with an error in a change of substrate of 0.80 eV, against a bar of 0.40 and 1.71 for predicting no change", "least_change_taken_as_resolved": "0.8 eV"}}, "failed": {"a barrier's change between two metals on one substrate": "an error of 0.44 eV, against a bar of 0.40 and 0.38 for predicting no change", "work of separation": "an error in a change of 1.04 J/m², against a bar of 0.45 and 0.54 for predicting no change"}}, "known_limit": "Against measurements of liquid metals on crystals with a gap, this method's works of separation did worse than predicting no change. They are those of ideal, clean faces, and can be many times the measured ones, above all on diamond, SiC and nitrides. Our DFT code often warns that a k-mesh, which is shifted off Γ, lacks the crystal's symmetry. For 107 bulk crystals with that warning, the HSE06 gaps were within 0.1 eV of VASP's. Its effect on the slabs is untested.", "warnings": ["Nothing tests how far the two crystals would react in time, or whether this interface could be grown. Other faces, endings or oxygen contents can give very different values."], "caution": "Some of these results are doubtful; see the notes after them.", "substrate": {"formula": "Zr3GeO8", "space_group": "I-42m", "lattice_lengths_A": [5.009, 5.009, 10.454], "face": "(001)", "cells_in_the_ending": 1, "outer_planes_before_relaxing": "O₂, Zr₂ at 1.0 Å, O₂ at 1.9 Å, O₂ at 2.6 Å", "on_the_relaxed_bare_face": "each element's outermost atom lies at a depth of 0.0 Å for O, 0.9 Å for Zr and 3.6 Å for Ge", "hse06_gap_eV": 5.72, "r2scan_rvv10_gap_without_spin_orbit_coupling_eV": 4.58, "spin_orbit_coupling_included": true, "bare_ionisation_energy_eV": 8.79, "bare_electron_affinity_eV": 3.07}, "film": {"formula": "SrSn2As2", "space_group": "R-3m", "lattice_lengths_A": [4.23, 4.23, 26.685], "face": "(0001)", "cells_in_the_ending": 1, "outer_planes_before_relaxing": "Sn, As at 1.4 Å", "on_the_relaxed_bare_face": "each element's outermost atom lies at a depth of 0.0 Å for Sn, 1.4 Å for As and 3.4 Å for Sr", "note": "The lattice lengths are the unstrained crystal's, and the bare levels the strained film's.", "bare_work_function_eV": 3.81}, "fit": "5 cells of SrSn₂As₂(0001) on 3 of Zr₃GeO₈(001), with [10-10] along [110], in 75.3 Å² and 194 atoms; the film is strained by +0.5% and −3.3% in the plane and +1.8% along its normal", "values": {"electron_barrier_eV": 1.22, "hole_barrier_eV": 4.5, "work_of_separation_J_per_m2": 0.4, "shortest_distance_across_A": 3.05, "interface_dipole_eV": -0.48}, "standard_errors": {"electron_barrier_eV": 0.12, "hole_barrier_eV": 0.12, "interface_dipole_eV": 0.17, "shortest_distance_across_A": 0.04}, "definitions": {"electron_barrier_eV": "The substrate's conduction edge less the Fermi level.", "hole_barrier_eV": "The Fermi level less the substrate's valence edge.", "work_of_separation_J_per_m2": "The energy to part the interface into two relaxed slabs, with the film still strained.", "shortest_distance_across_A": "The shortest distance between an atom of the substrate and one of the film.", "interface_dipole_eV": "How far joining raises the film's levels against the substrate's, from where a common vacuum level puts them.", "standard_errors": "Rough allowances for tied endings, a field in a slab, charge in r²SCAN's bands or a semimetal's gap on the k-mesh. They aren't statistical, and leave out the method's own error."}, "search": ["the learned potential PET-MAD, with D3's dispersion, relaxed 32 placings of 2 pairs of endings, and has a work of separation of 0.53 J/m² for this one", "Zr₃GeO₈ ends, before relaxing and in one cell of its face, in O₂, Zr₂ at 1.0 Å, O₂ at 1.9 Å, O₂ at 2.6 Å", "SrSn₂As₂ ends, before relaxing and in one cell of its face, in Sn, As at 1.4 Å"], "other_endings": ["in the same DFT with Zr₃GeO₈ ending in O₂, ZrGe at 0.9 Å, O₂ at 1.9 Å, O₂ at 2.6 Å, which ranks 0.01 J/m² behind: electron barrier 1.09 eV, hole barrier 4.62 eV, dipole −0.22 eV and work of separation 0.39 J/m², with a bare ionisation energy of 8.66 eV for Zr₃GeO₈ and Sn–O nearest across (its joined cell's furthest atom, of O, moved 0.23 Å)", "another pair of endings ties with the first, in this ranking or in the potential's alone, so its values could have come first"], "bonding": "shortest distance across 3.05 Å (Sn–O, the film's atom first); contacts within 1.17 times their covalent radii and 0.7 Å of both atoms' shortest: Sn–Zr 5.3 per nm² at 3.37–3.52 Å", "structure": {"cell_A": [[5.009, 5.009, 0.0], [-10.018, 5.009, 0.0], [0.0, 0.0, 51.84]], "symbols": "O O Zr Ge O O O O Zr Zr O O O O Zr Ge O O O O Zr Zr O O O O Zr Ge O O O O Zr Zr O O O O Zr Ge O O O O Zr Zr O O O O Zr Ge O O O O Zr Zr O O O O Zr Ge O O O O Zr Zr O O O O Zr Ge O O O O Zr Zr O O O O Zr Ge O O O O Zr Zr O O O O Zr Ge O O O O Zr Zr O O O O Zr Ge O O O O Zr Zr O O O O Zr Ge O O O O Zr Zr O O O O Zr Ge O O O O Zr Zr O O Sn As Sr As Sn Sn As Sr As Sn Sn As Sr As Sn Sn As Sr As Sn Sn As Sr As Sn Sn As Sr As Sn Sn As Sr As Sn Sn As Sr As Sn Sn As Sr As Sn Sn As Sr As Sn", "substrate_atoms": 144, "positions_from_the_learned_potential_A": [[-6.36, 3.67, 6.73], [-3.68, 6.35, 6.73], [-5.01, 5.01, 7.67], [-2.51, 7.51, 7.44], [-1.43, 6.43, 8.4], [-3.59, 8.59, 8.4], [-4.05, 5.97, 9.34], [-5.98, 4.04, 9.33], [-5.01, 7.52, 10.22], [-2.51, 5.01, 10.23], [-1.53, 6.54, 11.16], [-3.48, 8.49, 11.15], [-3.94, 6.08, 11.92], [-6.08, 3.94, 11.92], [-2.5, 7.51, 12.85], [-5.01, 5.01, 12.85], [-3.94, 8.95, 13.79], [-1.07, 6.08, 13.79], [-6.53, 3.49, 14.52], [-3.49, 6.53, 14.52], [-2.5, 5.01, 15.47], [-5.01, 7.51, 15.47], [-4.02, 9.03, 16.42], [-0.99, 5.99, 16.42], [-6.44, 3.57, 17.14], [-3.57, 6.44, 17.14], [-5.01, 5.01, 18.08], [-2.5, 7.51, 18.08], [-1.44, 6.44, 19.02], [-3.57, 8.58, 19.02], [-4.02, 5.99, 19.74], [-5.99, 4.02, 19.74], [-5.01, 7.51, 20.7], [-2.5, 5.01, 20.7], [-1.52, 6.53, 21.66], [-3.49, 8.5, 21.66], [-3.92, 6.09, 22.41], [-6.08, 3.93, 22.39], [-2.5, 7.51, 23.31], [-5.01, 5.0, 23.3], [-3.97, 8.91, 24.23], [-1.1, 6.04, 24.23], [-6.49, 3.52, 25.0], [-3.48, 6.53, 25.1], [-2.39, 5.07, 25.95], [-4.96, 7.6, 25.94], [-3.77, 8.96, 26.89], [-1.04, 6.26, 26.89], [3.66, 3.67, 6.73], [1.33, 1.34, 6.73], [5.0, 5.01, 7.67], [2.5, 2.51, 7.44], [-6.44, 6.43, 8.4], [1.42, 3.58, 8.4], [0.96, 0.97, 9.34], [4.04, 4.04, 9.33], [-0.0, 2.51, 10.22], [-7.52, 5.01, 10.23], [-6.54, 6.54, 11.16], [1.53, 3.48, 11.15], [1.07, 1.07, 11.92], [-6.08, 8.95, 11.92], [2.5, 2.5, 12.85], [0.0, 0.0, 12.85], [1.07, 3.94, 13.79], [-6.08, 6.08, 13.79], [3.49, 3.49, 14.52], [1.52, 1.52, 14.52], [-7.51, 5.01, 15.47], [-0.0, 2.5, 15.47], [0.99, 4.02, 16.42], [-5.99, 5.99, 16.42], [3.57, 3.57, 17.14], [1.44, 1.44, 17.14], [0.0, 0.0, 18.08], [2.5, 2.5, 18.08], [-6.44, 6.44, 19.02], [1.44, 3.57, 19.02], [0.99, 0.99, 19.74], [4.02, 4.02, 19.74], [-0.0, 2.5, 20.7], [-7.51, 5.01, 20.7], [-6.52, 6.53, 21.66], [1.52, 3.49, 21.66], [-8.92, 6.08, 22.4], [3.92, 3.93, 22.41], [-7.51, 7.51, 23.31], [-5.0, 10.01, 23.29], [1.1, 3.96, 24.22], [-6.07, 6.08, 24.23], [3.48, 3.49, 25.08], [-8.51, 6.51, 25.04], [-7.42, 5.06, 25.89], [-0.12, 2.3, 25.93], [0.98, 3.74, 26.91], [-6.11, 6.19, 26.9], [-1.35, 3.67, 6.73], [1.33, 6.35, 6.73], [-0.01, 5.01, 7.67], [-2.51, 2.51, 7.44], [-1.43, 1.42, 8.4], [-3.59, 3.58, 8.4], [0.96, 5.97, 9.34], [-0.97, 4.04, 9.33], [-5.01, 2.51, 10.22], [2.5, 5.01, 10.23], [-1.53, 1.53, 11.16], [-3.48, 3.48, 11.15], [1.07, 6.08, 11.92], [-1.07, 3.94, 11.92], [-2.5, 2.5, 12.85], [-0.0, 5.01, 12.85], [-3.94, 3.94, 13.79], [-1.07, 1.07, 13.79], [-1.52, 3.49, 14.52], [1.52, 6.53, 14.52], [2.5, 5.01, 15.47], [0.0, 7.51, 15.47], [-4.02, 4.02, 16.42], [-0.99, 0.99, 16.42], [-1.44, 3.57, 17.14], [1.44, 6.44, 17.14], [-0.0, 5.01, 18.08], [-2.5, 2.5, 18.08], [-1.44, 1.44, 19.02], [-3.57, 3.57, 19.02], [0.99, 5.99, 19.74], [-0.99, 4.02, 19.74], [0.0, 7.51, 20.7], [2.5, 5.01, 20.7], [-1.52, 1.51, 21.66], [-3.48, 3.49, 21.66], [1.07, 6.1, 22.4], [-1.07, 3.91, 22.41], [-2.5, 2.5, 23.31], [-0.0, 5.01, 23.29], [-3.93, 3.94, 24.23], [-1.04, 1.09, 24.23], [-1.51, 3.47, 25.09], [1.51, 6.5, 25.03], [2.31, 4.88, 25.93], [-4.93, 2.61, 25.89], [-3.81, 3.91, 26.91], [-1.28, 0.98, 26.91], [-2.16, 4.98, 45.11], [-3.84, 3.3, 43.7], [-4.53, 5.62, 41.74], [-2.21, 4.93, 39.74], [-2.88, 7.27, 38.36], [-4.56, 5.59, 36.07], [-2.22, 4.92, 34.69], [-3.91, 3.24, 32.66], [-4.6, 5.56, 30.69], [-2.23, 4.89, 29.36], [-5.17, 7.99, 45.11], [-6.85, 6.3, 43.7], [2.48, 3.61, 41.74], [-5.21, 7.93, 39.74], [4.14, 5.26, 38.36], [2.46, 3.59, 36.07], [-5.23, 7.93, 34.69], [-6.92, 6.25, 32.66], [2.39, 3.58, 30.72], [-5.28, 7.93, 29.35], [-6.17, 3.98, 45.11], [-2.84, 7.31, 43.7], [-8.54, 4.61, 41.74], [-6.22, 3.93, 39.74], [-6.88, 6.26, 38.36], [-8.56, 4.59, 36.07], [-6.23, 3.92, 34.69], [-2.91, 7.24, 32.66], [-8.58, 4.55, 30.75], [-6.26, 3.88, 29.3], [1.85, 5.98, 45.11], [0.16, 4.3, 43.7], [-0.52, 6.62, 41.74], [1.8, 5.93, 39.74], [-3.88, 3.26, 38.36], [-0.55, 6.59, 36.07], [1.79, 5.92, 34.69], [0.09, 4.24, 32.66], [-0.58, 6.58, 30.76], [1.72, 5.91, 29.32], [0.84, 1.98, 45.11], [4.17, 5.3, 43.7], [-1.52, 2.61, 41.74], [0.8, 1.92, 39.74], [0.13, 4.26, 38.36], [-1.55, 2.58, 36.07], [0.79, 1.92, 34.69], [4.1, 5.23, 32.66], [-1.57, 2.52, 30.71], [0.77, 1.85, 29.33]], "relaxed_positions_A": [[-6.36, 3.67, 6.73], [-3.68, 6.35, 6.73], [-5.01, 5.01, 7.67], [-2.51, 7.51, 7.44], [-1.43, 6.43, 8.4], [-3.59, 8.59, 8.4], [-4.05, 5.97, 9.34], [-5.98, 4.04, 9.33], [-5.01, 7.52, 10.22], [-2.51, 5.01, 10.23], [-1.53, 6.54, 11.16], [-3.48, 8.49, 11.15], [-3.94, 6.08, 11.92], [-6.08, 3.94, 11.92], [-2.5, 7.51, 12.85], [-5.01, 5.01, 12.85], [-3.94, 8.95, 13.79], [-1.07, 6.08, 13.79], [-6.53, 3.49, 14.52], [-3.49, 6.53, 14.52], [-2.5, 5.01, 15.47], [-5.01, 7.51, 15.47], [-4.02, 9.03, 16.42], [-0.99, 5.99, 16.42], [-6.44, 3.57, 17.14], [-3.57, 6.44, 17.14], [-5.01, 5.01, 18.08], [-2.5, 7.51, 18.08], [-1.44, 6.44, 19.02], [-3.57, 8.58, 19.02], [-4.02, 5.99, 19.74], [-5.99, 4.02, 19.74], [-5.01, 7.51, 20.7], [-2.5, 5.01, 20.7], [-1.52, 6.53, 21.64], [-3.49, 8.5, 21.64], [-3.93, 6.09, 22.4], [-6.08, 3.93, 22.38], [-2.51, 7.51, 23.33], [-5.01, 5.01, 23.3], [-3.97, 8.91, 24.21], [-1.11, 6.04, 24.21], [-6.49, 3.52, 24.99], [-3.48, 6.54, 25.1], [-2.4, 5.07, 25.95], [-4.95, 7.62, 25.95], [-3.76, 8.97, 26.86], [-1.04, 6.25, 26.85], [3.66, 3.67, 6.73], [1.33, 1.34, 6.73], [5.0, 5.01, 7.67], [2.5, 2.51, 7.44], [-6.44, 6.43, 8.4], [1.42, 3.58, 8.4], [0.96, 0.97, 9.34], [4.04, 4.04, 9.33], [-0.0, 2.51, 10.22], [-7.52, 5.01, 10.23], [-6.54, 6.54, 11.16], [1.53, 3.48, 11.15], [1.07, 1.07, 11.92], [-6.08, 8.95, 11.92], [2.5, 2.5, 12.85], [0.0, 0.0, 12.85], [1.07, 3.94, 13.79], [-6.08, 6.08, 13.79], [3.49, 3.49, 14.52], [1.52, 1.52, 14.52], [-7.51, 5.01, 15.47], [0.0, 2.5, 15.47], [0.99, 4.02, 16.42], [-5.99, 5.99, 16.42], [3.57, 3.57, 17.14], [1.44, 1.44, 17.14], [0.0, 0.0, 18.08], [2.5, 2.5, 18.08], [-6.44, 6.44, 19.02], [1.44, 3.57, 19.02], [0.99, 0.99, 19.74], [4.02, 4.02, 19.74], [0.0, 2.5, 20.7], [-7.51, 5.01, 20.7], [-6.53, 6.53, 21.64], [1.52, 3.49, 21.64], [-8.93, 6.07, 22.39], [3.92, 3.94, 22.39], [-7.52, 7.52, 23.32], [-5.01, 10.02, 23.29], [1.1, 3.96, 24.2], [-6.08, 6.09, 24.21], [3.47, 3.5, 25.08], [-8.52, 6.51, 25.03], [-7.41, 5.08, 25.91], [-0.12, 2.29, 25.95], [0.94, 3.75, 26.87], [-6.08, 6.2, 26.88], [-1.35, 3.67, 6.73], [1.33, 6.35, 6.73], [-0.01, 5.01, 7.67], [-2.51, 2.51, 7.44], [-1.43, 1.42, 8.4], [-3.59, 3.58, 8.4], [0.96, 5.97, 9.34], [-0.97, 4.04, 9.33], [-5.01, 2.51, 10.22], [2.5, 5.01, 10.23], [-1.53, 1.53, 11.16], [-3.48, 3.48, 11.15], [1.07, 6.08, 11.92], [-1.07, 3.94, 11.92], [-2.5, 2.5, 12.85], [0.0, 5.01, 12.85], [-3.94, 3.94, 13.79], [-1.07, 1.07, 13.79], [-1.52, 3.49, 14.52], [1.52, 6.53, 14.52], [2.5, 5.01, 15.47], [0.0, 7.51, 15.47], [-4.02, 4.02, 16.42], [-0.99, 0.99, 16.42], [-1.44, 3.57, 17.14], [1.44, 6.44, 17.14], [0.0, 5.01, 18.08], [-2.5, 2.5, 18.08], [-1.44, 1.44, 19.02], [-3.57, 3.57, 19.02], [0.99, 5.99, 19.74], [-0.99, 4.02, 19.74], [0.0, 7.51, 20.7], [2.5, 5.01, 20.7], [-1.52, 1.52, 21.64], [-3.48, 3.49, 21.64], [1.07, 6.1, 22.38], [-1.07, 3.92, 22.39], [-2.5, 2.5, 23.32], [-0.0, 5.01, 23.29], [-3.92, 3.94, 24.21], [-1.04, 1.1, 24.2], [-1.51, 3.47, 25.08], [1.5, 6.51, 25.02], [2.29, 4.89, 25.94], [-4.94, 2.61, 25.9], [-3.81, 3.92, 26.88], [-1.28, 0.95, 26.88], [-2.15, 4.99, 45.07], [-3.83, 3.31, 43.66], [-4.51, 5.63, 41.71], [-2.19, 4.94, 39.7], [-2.86, 7.28, 38.32], [-4.54, 5.6, 36.03], [-2.2, 4.93, 34.65], [-3.89, 3.25, 32.65], [-4.6, 5.55, 30.64], [-2.22, 4.89, 29.31], [-5.15, 8.0, 45.07], [-6.83, 6.31, 43.66], [2.5, 3.62, 41.71], [-5.2, 7.95, 39.7], [4.15, 5.27, 38.32], [2.47, 3.6, 36.03], [-5.21, 7.94, 34.65], [-6.9, 6.26, 32.65], [2.39, 3.58, 30.65], [-5.28, 7.93, 29.3], [-6.15, 3.99, 45.07], [-2.83, 7.32, 43.66], [-8.52, 4.63, 41.71], [-6.2, 3.94, 39.7], [-6.87, 6.27, 38.32], [-8.55, 4.6, 36.03], [-6.21, 3.93, 34.65], [-2.9, 7.24, 32.67], [-8.57, 4.54, 30.7], [-6.26, 3.86, 29.24], [1.86, 5.99, 45.07], [0.18, 4.31, 43.66], [-0.51, 6.63, 41.71], [1.81, 5.94, 39.7], [-3.86, 3.27, 38.32], [-0.53, 6.6, 36.03], [1.8, 5.94, 34.65], [0.1, 4.24, 32.66], [-0.58, 6.58, 30.71], [1.7, 5.92, 29.25], [0.86, 1.99, 45.07], [4.19, 5.31, 43.66], [-1.51, 2.62, 41.71], [0.81, 1.93, 39.7], [0.14, 4.27, 38.32], [-1.53, 2.59, 36.03], [0.8, 1.93, 34.65], [4.12, 5.24, 32.66], [-1.55, 2.52, 30.64], [0.8, 1.81, 29.26]], "largest_force_eV_per_A": 0.056}, "notes_on_the_results": {"warnings": ["SrSn₂As₂ has few states at its Fermi level, which its faces, strain or doping can therefore move, and it's calculated without spin–orbit coupling. On this k-mesh its slab shows a gap of 0.22 eV, within which that level is unsure, and the standard errors allow half of it."]}, "run_times": ["structure search with the learned potential PET-MAD and D3 (194 atoms): 497 s on 16 vCPUs (Intel Xeon).", "r²SCAN+rVV10 potentials and edges of a bulk crystal in our DFT code (12 atoms): 9 s on 16 vCPUs (Intel Xeon).", "HSE06 band edges of a bulk crystal in our DFT code (12 atoms): 13 s on 16 vCPUs (AMD EPYC).", "r²SCAN+rVV10 relaxation of a slab in our DFT code, 5 runs (50 to 194 atoms): 166 to 1,715 s each on 16 vCPUs (Intel Xeon).", "r²SCAN+rVV10 single point of a slab in our DFT code, 4 runs (144 to 194 atoms): 204 to 803 s each on 60 vCPUs (Intel Xeon).", "r²SCAN+rVV10 single point of a slab in our DFT code (50 atoms): 131 s on 16 vCPUs (Intel Xeon)."]}